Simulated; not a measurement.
{"formula": "CsSr2TaO5", "space_group": "Immm", "property": "orbital make-up of the electronic states", "method": {"name": "r²SCAN, with Löwdin's projections of the states", "program": "our DFT code", "known_error": "In our tests on 61 crystals, our DFT code and VASP agreed within 0.05 eV on a centre and 1 point on a share nine times in ten, but another choice of orbitals often changes a share by 10 to 60% of itself, and typically moves a centre by 0.1 eV, or by 0.3 for an early metal's d and 0.7 for a metal's p."}, "notes": ["Our DFT code projects the states on free atoms' orbitals, made orthogonal by Löwdin's method, and our own script averages over energy, so counts and shares are approximate.", "A shell's centre is the mean energy of the middle 80% of its filled states, over all its element's atoms, and its marks are the means around their 10% and 90% points. Its count includes its share of the bonds, so a formally empty shell has one too.", "What a shell has below the lowest energy that is counted, as in the 2s bands of N, O and F, is left out, so its count can be short.", "Energies are from the valence-band top, and states are counted down to −12 eV, or −17 for Cs 5p. A shell may have gaps between its marks, so its centre is a mean and needn't be a level. Weight in a distant band can pull a mark far out, and the centre too.", "The shares of the highest filled and the lowest empty state are means over any states that are degenerate with them. Those within 0.3 eV can differ, since a flatter band nearby can outweigh that state.", "The rest of the states lies in shells that aren't named, such as most elements' outer s, or in no orbital, as between the atoms. Most metals' empty p shells aren't projected on, so their neighbours' counts and shares take in part of that weight.", "The empty d shell of Sr is projected on for the shares, and not for the counts.", "The empty d shell of Cs isn't projected on, so the other atoms' shares take in part of that weight.", "The d shell of Sr is wide enough to take in part of the neighbours' states, so its weight in the filled states can be too high.", "These states are calculated without spin–orbit coupling, which would split Cs 5p and Ta 5d.", "The remaining notes are on the crystal's structure and ground state.", "In a wide-gap oxide of Ti, V, Nb, Ta, Mo or W, the gap in r²SCAN is typically 0 to 15% below the measured edge of absorption, by our tests."], "structure": {"cell": {"a": 4.056, "b": 6.447, "c": 11.35}, "sites": [["Cs", "2a", 0, 0, 0], ["Sr", "4j", 0.5, 0, 0.2744], ["Ta", "2c", 0.5, 0.5, 0], ["O", "2d", 0.5, 0, 0.5], ["O", "8l", 0, 0.2077, 0.3694]], "relaxed_in": "r²SCAN", "starting_structure": "a guess, made by putting other elements into another crystal's structure, and relaxing or resizing it with learned potentials"}, "values": {"filled_shells": {"Cs 5p": {"electrons_per_atom": 5.9, "centre_eV": -7.02, "lower_mark_eV": -7.3, "upper_mark_eV": -5.7}, "Ta 5d": {"electrons_per_atom": 2.4, "centre_eV": -3.11, "lower_mark_eV": -4.7, "upper_mark_eV": -2.1}, "O 2p": {"electrons_per_atom": 5.1, "centre_eV": -1.62, "lower_mark_eV": -3.5, "upper_mark_eV": -0.3}}, "shares_within_0.3_eV_of_the_valence_band_top_percent": {"O 2p": 94, "Sr 4d": 2, "the rest": 3}, "shares_within_0.3_eV_of_the_conduction_band_bottom_percent": {"Ta 5d": 58, "Sr 4d": 21, "O 2p": 14, "the rest": 7}, "shares_of_the_highest_filled_state_percent": {"O 2p": 98, "Sr 4d": 1, "the rest": 2}, "shares_of_the_lowest_empty_state_percent": {"Ta 5d": 59, "O 2p": 24, "Sr 4d": 12, "the rest": 5}}, "ground_state": {"method": "r²SCAN", "program": "our DFT code", "energy_above_hull_meV_per_atom": 7, "magnetic_order": "none"}, "notes_on_the_results": {"notes": ["The highest energy at which Cs 5p holds most of the states is −6.46 eV, and the next band begins 0.85 eV above that."]}, "run_times": {"this_property": ["Our DFT code, r²SCAN single point with density of states, 2 runs (9 atoms, 7×7×7 k-mesh, 15×15×15 k-mesh for the density of states): 25 to 36 s each on 16 vCPUs (Intel Xeon).", "Of these, the runs added for the analysis of the shells (methods run: r²SCAN) used 6.7 vCPU-minutes.", "Of these, the runs added for the analysis of the band edges (methods run: r²SCAN) used 9.6 vCPU-minutes.", "A calculation may also rest on runs that weren't added for it."]}}